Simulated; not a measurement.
{"formula": "AgBS2", "space_group": "R3c", "property": "elastic stiffness", "method": {"name": "r²SCAN, from the stresses under strains of about 1% with the atoms relaxed, at 0 K", "program": "dft", "known_error": "In our tests of r²SCAN on semiconductors and insulators without moments, the bulk modulus was typically 6% from the measured one (167 crystals), and the shear modulus 4%, mostly too high (57)."}, "notes": ["The constants are the independent ones, in Voigt's notation, with x along a and y in the plane of a and b.", "The first three moduli are a polycrystal's, as Hill's means of Reuss's and Voigt's bounds, and they give the sound speeds and the Debye temperature. The hydrostatic bulk modulus is a single crystal's, in the limit of zero pressure. The minimum conductivity is Cahill's estimate of what vibrations alone would carry in the same solid fully disordered, at high temperature, and isn't the crystal's.", "An elastically stable crystal can still have unstable vibrations.", "The remaining notes are on the crystal's structure and ground state.", "r²SCAN puts Cu's and Ag's filled d levels too high, so such a compound's gap is typically 0.6 to 1.1 eV too narrow, and can close."], "caution": "Some of these results are doubtful; see the notes after them.", "structure": {"cell": {"a": 15.517, "c": 7.322}, "sites": [["Ag", "18b", 0.0131, 0.4686, 0], ["B", "18b", 0.021, 0.1208, 0.6265], ["S", "18b", 0.0429, 0.2461, 0.6417], ["S", "18b", 0.131, 0.0229, 0.1217]], "relaxed_in": "r²SCAN", "starting_structure": "a guess, made by putting other elements into another crystal's structure, and relaxing or resizing it with learned potentials"}, "values": {"bulk_modulus_GPa": 32.4, "shear_modulus_GPa": 8.5, "young_modulus_GPa": 23.5, "poisson_ratio": 0.38, "elastically_stable": true, "elastic_constants_GPa": {"C11": 67.1, "C12": 36.1, "C13": 26.5, "C33": 27.1, "C44": 5.3, "C14": 2.4}, "density_g_per_cm3": 3.58, "hydrostatic_bulk_modulus_GPa": 27.1, "bulk_modulus_bounds_GPa": [27.1, 37.7], "shear_modulus_bounds_GPa": [7.0, 10.0], "universal_anisotropy_index": 2.5, "bulk_over_shear_modulus": 3.8, "young_moduli_along_x_y_z_GPa": [36.9, 36.9, 13.5], "linear_compressibilities_along_x_y_z_per_TPa": [0.43, 0.43, 36.1], "longitudinal_sound_speed_km_per_s": 3.5, "transverse_sound_speed_km_per_s": 1.54, "mean_sound_speed_km_per_s": 1.74, "debye_temperature_K": 187, "minimum_lattice_thermal_conductivity_W_per_m_K": 0.48}, "ground_state": {"method": "r²SCAN", "program": "dft", "energy_above_hull_meV_per_atom": 0, "magnetic_order": "none"}, "notes_on_the_results": {"notes": ["The crystal is so anisotropic that its polycrystal's moduli are only a rough guide.", "The remaining notes are on the crystal's structure and ground state.", "Only estimates put some other structures of this formula higher, so one may still be lower. They rest partly on stored DFT results in the DFT code's r²SCAN+rVV10, shifted by a fit to the scale of the DFT code's r²SCAN, and partly on a structure that a learned potential relaxed, and DFT didn't."]}, "run_times": {"this_property": ["r²SCAN relaxation in a fixed cell for the elastic constants, 5 runs (24 atoms, 54 k-points): from 20 s (4 steps) to 91 s (5 steps) on 16 vCPUs (AMD EPYC), summing to 4.0 min."]}}